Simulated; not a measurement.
{"material": "amorphous La₄₄Al₃₉Si₁₇ oxide", "family": "silicate, aluminate and oxynitride glasses", "design": {"Al": 39, "Mg": 0, "Sr": 0, "La": 44, "Y": 0, "Sc": 0, "Ta": 0, "Ti": 0, "nitrogen": 0}, "nominal_atomic_percent": {"La": 17.02, "Al": 15.09, "Si": 6.58, "O": 61.31}, "method": "One small cell of this glass, which a learned potential quenched from the melt. r²SCAN in the DFT code relaxed the atoms without spin, in a cell whose volume the potential had set, and HSE06 was run on the result. A gap lies between a cell's highest filled and lowest empty levels at Γ, so tail and defect states count. The formation energy is from the elements' crystals and O₂ and N₂ molecules, with no correction. The quench is many orders of magnitude faster than any real melt's, and the glass has no hydrogen or pores, so a deposited film may be denser or lighter. This composition may crystallise or unmix when it is really melted.", "check_against_measurements": "None of these values has been checked against measurements.", "atoms_in_the_cell": {"Al": 12, "La": 14, "O": 49, "Si": 5}, "shows_crystalline_order": false, "formation_energy_ev_per_atom": -3.401, "r2scan_gap_ev": 4.67, "hse06_gap_ev": 5.813, "relaxation": {"converged": true, "steps": 6, "energy_change_ev": -0.083, "largest_force_left_ev_per_angstrom": 0.032}, "structure_from_the_learned_potential": {"cubic_cell_side_angstrom": 10.501, "positions_angstrom": {"Al": [[5.528, 1.846, 1.966], [3.21, 3.458, 3.499], [6.58, 8.96, 0.01], [6.872, 1.424, 9.663], [7.232, 5.98, 10.424], [7.744, 7.401, 2.304], [8.862, 3.226, 5.202], [3.452, 3.202, 6.577], [2.495, 0.546, 4.938], [7.28, 7.434, 5.807], [1.14, 4.817, 8.376], [10.135, 6.196, 6.025]], "La": [[3.318, 7.669, 9.963], [8.095, 0.104, 6.918], [0.816, 8.478, 7.616], [0.119, 8.778, 3.963], [6.694, 4.189, 7.644], [9.644, 9.41, 0.192], [0.741, 1.587, 7.536], [4.47, 10.133, 7.446], [5.89, 9.564, 3.893], [6.155, 4.999, 3.93], [4.076, 4.043, 10.477], [3.189, 6.243, 6.037], [0.711, 2.163, 2.116], [0.667, 5.896, 1.196]], "O": [[6.959, 1.22, 2.776], [3.889, 4.041, 5.053], [9.016, 7.594, 6.126], [0.586, 0.835, 0.021], [2.017, 4.186, 2.395], [6.757, 8.777, 1.772], [4.544, 3.678, 7.839], [7.522, 10.387, 10.123], [9.893, 3.743, 0.911], [2.138, 5.323, 9.714], [8.251, 2.491, 9.494], [9.28, 2.115, 6.488], [9.564, 0.24, 2.286], [2.3, 2.045, 3.97], [3.177, 7.916, 7.606], [4.169, 6.525, 3.959], [0.061, 3.537, 8.9], [9.219, 2.345, 3.69], [9.873, 10.125, 8.246], [6.298, 6.037, 6.229], [7.686, 7.65, 10.119], [6.302, 1.192, 8.003], [0.231, 6.103, 7.677], [5.096, 9.061, 9.627], [2.989, 1.53, 6.486], [7.196, 5.833, 1.704], [8.301, 10.365, 4.514], [0.911, 7.938, 10.043], [1.787, 7.261, 2.73], [7.127, 3.465, 5.34], [8.491, 5.046, 9.604], [3.969, 10.044, 5.091], [1.99, 4.092, 7.03], [4.43, 0.543, 2.378], [2.364, 0.027, 8.723], [2.709, 9.902, 0.687], [1.97, 10.18, 3.194], [9.489, 7.634, 2.134], [9.585, 4.797, 5.225], [6.468, 8.949, 6.256], [2.832, 2.009, 0.151], [5.778, 2.163, 0.285], [5.783, 5.423, 9.639], [4.759, 3.326, 2.57], [7.21, 7.354, 4.012], [3.741, 6.211, 1.315], [3.998, 8.568, 2.426], [1.045, 10.285, 5.739], [1.058, 7.106, 5.419]], "Si": [[8.482, 0.933, 3.29], [9.275, 3.656, 9.912], [2.165, 0.627, 10.215], [3.233, 9.994, 2.219], [3.386, 7.04, 2.648]]}}, "structure_relaxed_by_dft": {"cubic_cell_side_angstrom": 10.501, "positions_angstrom": {"Al": [[5.528, 1.856, 1.959], [3.216, 3.468, 3.5], [6.592, 8.942, 10.491], [6.867, 1.423, 9.668], [7.243, 5.981, 10.414], [7.769, 7.389, 2.314], [8.84, 3.212, 5.226], [3.449, 3.205, 6.591], [2.514, 0.554, 4.93], [7.262, 7.44, 5.811], [1.124, 4.813, 8.367], [10.102, 6.195, 6.045]], "La": [[3.326, 7.691, 9.944], [8.076, 0.101, 6.964], [0.786, 8.471, 7.644], [0.159, 8.778, 3.968], [6.678, 4.169, 7.657], [9.622, 9.414, 0.214], [0.746, 1.59, 7.54], [4.453, 10.127, 7.434], [5.933, 9.566, 3.882], [6.198, 4.971, 3.94], [4.06, 4.057, 10.488], [3.188, 6.242, 6.031], [0.705, 2.174, 2.11], [0.686, 5.918, 1.174]], "O": [[6.97, 1.249, 2.766], [3.894, 4.036, 5.065], [9.001, 7.618, 6.129], [0.599, 0.793, 0.058], [2.035, 4.186, 2.378], [6.812, 8.779, 1.757], [4.508, 3.708, 7.872], [7.519, 10.372, 10.081], [9.913, 3.775, 0.899], [2.13, 5.326, 9.7], [8.259, 2.476, 9.507], [9.284, 2.091, 6.495], [9.549, 0.238, 2.314], [2.302, 2.058, 3.965], [3.166, 7.903, 7.591], [4.178, 6.498, 3.937], [0.056, 3.527, 8.897], [9.219, 2.357, 3.704], [9.883, 10.153, 8.253], [6.296, 6.019, 6.203], [7.706, 7.644, 10.087], [6.274, 1.219, 8.006], [0.212, 6.104, 7.687], [5.11, 9.049, 9.606], [3.002, 1.53, 6.493], [7.226, 5.833, 1.698], [8.267, 10.396, 4.53], [0.888, 7.937, 10.053], [1.803, 7.279, 2.753], [7.092, 3.415, 5.349], [8.481, 5.031, 9.579], [4.001, 10.067, 5.083], [1.972, 4.087, 7.016], [4.447, 0.545, 2.382], [2.361, 10.486, 8.735], [2.747, 9.903, 0.687], [1.991, 10.202, 3.181], [9.517, 7.629, 2.133], [9.48, 4.817, 5.263], [6.43, 8.953, 6.239], [2.809, 2.018, 0.102], [5.769, 2.176, 0.279], [5.779, 5.415, 9.651], [4.761, 3.331, 2.568], [7.208, 7.355, 4.012], [3.723, 6.226, 1.295], [4.023, 8.564, 2.423], [1.075, 10.27, 5.737], [1.037, 7.087, 5.42]], "Si": [[8.48, 0.95, 3.309], [9.275, 3.656, 9.91], [2.169, 0.605, 10.218], [3.257, 9.987, 2.218], [3.399, 7.042, 2.642]]}}, "run_times": ["a learned potential's quench at 7 K/ps in LAMMPS, 4 melts to a run, 4 runs (398 to 401 atoms): 2,638 to 2,687 s each on 4 vCPUs (AMD EPYC).", "a learned potential's quench of 6 small cells in LAMMPS (80 atoms): 170 s on 4 vCPUs (AMD EPYC).", "r²SCAN relaxation, 6 runs (80 to 83 atoms): 22 to 33 s each on 16 vCPUs (AMD EPYC).", "r²SCAN single point, 6 runs (80 to 83 atoms): 6 to 11 s each on 16 vCPUs (AMD EPYC, Intel Xeon).", "HSE06 single point, 6 runs (80 to 83 atoms): 14 to 32 s each on 16 vCPUs (AMD EPYC, Intel Xeon)."]}